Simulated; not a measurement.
{"title": "S dissolved in Ta, between its sites and at its vacancies", "series": ["Light impurities in Ta, at vacancies", "Light impurities in Ta, between the sites", "S in elemental metals, at vacancies", "S in elemental metals, between the sites"], "method": "Plane-wave PAW DFT in VASP 6.6.1, in a neutral periodic cell of the ideal crystal, of fixed size, with no spin–orbit coupling. The supercells have no spin, though PBEsol tested the guest's main structures for a moment. The learned potentials PET-OMat-S 1.0 and PET-MAD-S 1.6 proposed structures and shaped the optimiser's steps, and give none of the values. r²SCAN relaxed them with quicker settings: a coarse 2×2×2 k-mesh, a smearing of 0.2 eV, a cutoff of 400 eV, and softer PAW datasets, some with fewer semicore shells. Those also gave the guest's force constants, by central differences with the host held still. Its final energies are single points at 500 eV, with the recommended or harder datasets, on a 4×4×4 mesh in the coarse mesh's density (Harris's energy), extrapolated from a smearing of 0.1 eV to none. For those each structure was given any symmetry that it had within 0.1 Å, and stretched to those datasets' lattice, which was relaxed at 800 eV. r²SCAN+rVV10, PBEsol and RPBE gave single points at those structures on the coarse mesh, stretched to each one's own lattice (for r²SCAN+rVV10 only to first order, by the pressure), and take r²SCAN's correction for the mesh and its force constants. Each relaxed its own gases and elements.", "search": "Each potential relaxed the guest from starts all over the crystal and within 2.8 Å of each vacancy, and shook the lowest forms. r²SCAN screened the unlike low ones by single points, and relaxed the likeliest. A lower form can be missed, and the guest meets no other defect or guest. Twenty random cases were searched again, harder and from another seed but with the same potentials. They gave no lower interstitial, and one trap that was 0.04 eV lower. ", "definitions": "A solution energy is that of putting one guest atom in the crystal, in the lowest form found, and is positive where that costs energy. It's static unless it has the zero-point energies, of the guest and the gas alone. At a vacancy the guest may take the empty site or lie beside it, and the removed atom joins the host. A binding energy is that gained when an interstitial guest meets a vacancy that is already there. A solubility is the guests per host atom in equilibrium with 1 bar of each named gas, for an ideal gas and guests that don't meet. Above about −2 it only says how far the guest's activity must fall for the solution to be dilute, and any compound that the guest forms with the host would cap it. Values at a temperature count the guest's own harmonic vibrations and its equivalent places, but not the host's vibrations, expansion, melting or changes of phase, which can be worth a decade or two. A relaxation volume is the defect's swelling of the crystal at a fixed shape: the rise in the cell's pressure times its volume, over the bulk modulus for an even scaling of the perfect crystal. A free crystal's can differ much where the crystal is anisotropic or its atoms shift under pressure, and a small one even in sign. The strain energy is roughly what the even swelling would release, and hasn't been taken off.", "known_errors": "We found no sound measurement for this sort of guest and host, so these values are unchecked. In tests, a still finer mesh moved solution and binding energies by up to 0.07 eV (6%) in eight cases, harder datasets at 600 eV by up to 0.04 eV (1%) in six, and a self-consistent density moved five solution energies by up to 0.03 eV (1%). Seventeen metals' vacancies were within 3% of a second program's. The fine mesh's own correction can be 0.6 eV (20 to 60%), so the other methods, which borrow it, aren't wholly independent. The cell's size wasn't tested. Relaxation volumes come from the coarse mesh, and were up to 12% off for five interstitials, and probably about 20% for copper's vacancy, though one doubtful test gave 50%.", "host": {"name": "Ta", "structure": "body-centred cubic", "space_group": "Im-3m (229)", "r²SCAN lattice constants, Å": [3.308, 3.308, 3.308], "r²SCAN bulk modulus, under a uniform stretch with no relaxation, GPa": 202, "supercell": "108 sites, about 14 Å or more from their images"}, "forms": {"as an interstitial": {"solution energy, eV": {"from S₂ gas": {"static": {"r²SCAN": -1.04, "r²SCAN+rVV10": -1.21, "PBEsol": -0.97, "RPBE": -0.49}, "with zero-point energies": {"r²SCAN": -0.98, "r²SCAN+rVV10": -1.15, "PBEsol": -0.91, "RPBE": -0.43}}, "from H₂S, leaving H₂": {"static": {"r²SCAN": -0.22, "r²SCAN+rVV10": -0.39, "PBEsol": 0.0, "RPBE": 0.28}, "with zero-point energies": {"r²SCAN": -0.28, "r²SCAN+rVV10": -0.45, "PBEsol": -0.06, "RPBE": 0.23}}}, "agreement": "r²SCAN, r²SCAN+rVV10, PBEsol and RPBE put the static solution energy from S₂ gas from -1.21 to -0.49 eV, a spread of 69% of r²SCAN's value.", "log₁₀ of the solubility in this form": {"under S₂": {"100 °C": {"r²SCAN": 8.7, "r²SCAN+rVV10": 10.9, "PBEsol": 7.7, "RPBE": 1.3}, "400 °C": {"r²SCAN": 2.7, "r²SCAN+rVV10": 3.9, "PBEsol": 2.1, "RPBE": -1.4}, "800 °C": {"r²SCAN": -0.1, "r²SCAN+rVV10": 0.7, "PBEsol": -0.4, "RPBE": -2.6}}, "under H₂S and H₂": {"100 °C": {"r²SCAN": 0.8, "r²SCAN+rVV10": 3.0, "PBEsol": -2.2, "RPBE": -6.1}, "400 °C": {"r²SCAN": -0.7, "r²SCAN+rVV10": 0.6, "PBEsol": -2.3, "RPBE": -4.5}, "800 °C": {"r²SCAN": -1.2, "r²SCAN+rVV10": -0.4, "PBEsol": -2.3, "RPBE": -3.6}}}, "r²SCAN's lowest form": {"form": "The guest lies 1.65 Å from the nearest site, which is one of Ta.", "guest's nearest atoms' distances, Å": {"Ta": [2.24, 2.24, 2.39, 2.39, 2.39, 2.39]}, "guest's Bader charge, e": -1.64, "guest's Bader volume, Å³": 15.6, "quanta of the guest's vibrations, meV": [46, 46, 69], "relaxation volume, Å³": 18.6, "strain energy of the fixed cell, eV": 0.11, "atoms around the guest (x y z from it, Å)": "Ta 0.00 0.00 -2.24; Ta 0.00 0.00 2.24; Ta 1.69 -1.69 0.00; Ta -1.69 1.69 0.00; Ta 1.69 1.69 0.00; Ta -1.69 -1.69 0.00; Ta -3.31 0.00 1.68; Ta 0.00 -3.31 1.68"}}, "at a vacancy": {"lone vacancy's formation energy, eV": {"r²SCAN": 3.07, "r²SCAN+rVV10": 3.19, "PBEsol": 3.2, "RPBE": 2.88}, "solution energy, with the making of the vacancy, eV": {"from S₂ gas": {"static": {"r²SCAN": -0.53, "r²SCAN+rVV10": -0.69, "PBEsol": -0.69, "RPBE": -0.14}, "with zero-point energies": {"r²SCAN": -0.51, "r²SCAN+rVV10": -0.67, "PBEsol": -0.67, "RPBE": -0.12}}, "from H₂S, leaving H₂": {"static": {"r²SCAN": 0.29, "r²SCAN+rVV10": 0.12, "PBEsol": 0.28, "RPBE": 0.63}, "with zero-point energies": {"r²SCAN": 0.19, "r²SCAN+rVV10": 0.03, "PBEsol": 0.18, "RPBE": 0.54}}}, "binding energy, eV": {"static": {"r²SCAN": 2.56, "r²SCAN+rVV10": 2.67, "PBEsol": 2.92, "RPBE": 2.52}, "with zero-point energies": {"r²SCAN": 2.6, "r²SCAN+rVV10": 2.71, "PBEsol": 2.96, "RPBE": 2.56}}, "agreement": "r²SCAN, r²SCAN+rVV10, PBEsol and RPBE put the static binding energy from 2.52 to 2.92 eV, a spread of 16% of r²SCAN's value.", "log₁₀ of the vacancies per host atom that would trap half of the guests": {"100 °C": {"r²SCAN": -35.9, "r²SCAN+rVV10": -37.4, "PBEsol": -40.7, "RPBE": -35.4}, "400 °C": {"r²SCAN": -20.4, "r²SCAN+rVV10": -21.3, "PBEsol": -23.1, "RPBE": -20.1}, "800 °C": {"r²SCAN": -13.2, "r²SCAN+rVV10": -13.8, "PBEsol": -14.9, "RPBE": -13.1}}, "log₁₀ of the solubility in this form, with vacancies in equilibrium": {"under S₂": {"100 °C": {"r²SCAN": 3.1, "r²SCAN+rVV10": 5.3, "PBEsol": 5.3, "RPBE": -2.2}, "400 °C": {"r²SCAN": 0.1, "r²SCAN+rVV10": 1.3, "PBEsol": 1.3, "RPBE": -2.9}, "800 °C": {"r²SCAN": -1.2, "r²SCAN+rVV10": -0.5, "PBEsol": -0.5, "RPBE": -3.1}}, "under H₂S and H₂": {"100 °C": {"r²SCAN": -4.8, "r²SCAN+rVV10": -2.6, "PBEsol": -4.6, "RPBE": -9.5}, "400 °C": {"r²SCAN": -3.3, "r²SCAN+rVV10": -2.0, "PBEsol": -3.2, "RPBE": -5.9}, "800 °C": {"r²SCAN": -2.4, "r²SCAN+rVV10": -1.6, "PBEsol": -2.4, "RPBE": -4.1}}}, "in r²SCAN": {"form": "The guest lies 0.75 Å from the nearest site, which is one of Ta. Site with no atom of its own within 0.7 Å: Ta (0.8 Å from the guest).", "guest's nearest atoms' distances, Å": {"Ta": [2.54, 2.54, 2.54, 2.54, 2.64]}, "guest's Bader charge, e": -1.3, "guest's Bader volume, Å³": 18.7, "quanta of the guest's vibrations, meV": [22, 29, 29], "relaxation volume, Å³": -0.9, "strain energy of the fixed cell, eV": 0.0, "atoms around the guest (x y z from it, Å)": "Ta 1.67 -0.93 1.67; Ta -1.67 -0.93 -1.67; Ta 1.67 -0.93 -1.67; Ta -1.67 -0.93 1.67; Ta 0.00 -2.64 0.00; Ta 1.61 2.41 -1.61; Ta -1.61 2.41 1.61; Ta 1.61 2.41 1.61; Ta -1.61 2.41 -1.61; Ta 3.36 0.75 0.00; Ta 0.00 0.75 3.36; Ta 0.00 0.75 -3.36; Ta -3.36 0.75 0.00"}}}, "run_times": ["a perfect crystal, relaxed in r²SCAN in VASP, 3 runs (1 atoms): 37 to 83 s each on 32 vCPUs (AMD EPYC, Intel Xeon).", "a perfect crystal, relaxed in PBEsol in VASP, 2 runs (1 atoms): 37 to 65 s each on 32 vCPUs (AMD EPYC, Intel Xeon).", "a perfect crystal, relaxed in RPBE in VASP, 2 runs (1 atoms): 53 to 56 s each on 32 vCPUs (AMD EPYC).", "a perfect crystal, relaxed in r²SCAN+rVV10 in VASP, 2 runs (1 atoms): 51 to 73 s each on 32 vCPUs (AMD EPYC).", "a reference gas, relaxed in r²SCAN in VASP, with its vibrations, 3 runs (2 to 3 atoms): 197 to 384 s each on 16 vCPUs (AMD EPYC).", "a reference gas, relaxed in PBEsol in VASP, with its vibrations, 3 runs (2 to 3 atoms): 159 to 232 s each on 16 vCPUs (AMD EPYC).", "a reference gas, relaxed in RPBE in VASP, with its vibrations, 3 runs (2 to 3 atoms): 90 to 222 s each on 16 vCPUs (AMD EPYC, Intel Xeon).", "a reference gas, relaxed in r²SCAN+rVV10 in VASP, with its vibrations, 3 runs (2 to 3 atoms): 550 to 1,131 s each on 16 vCPUs (AMD EPYC, Intel Xeon).", "single points in r²SCAN and r²SCAN+rVV10 in VASP, with Bader charges by critic2, and r²SCAN's levels on the fine mesh, 5 runs (107 to 109 atoms): 3,796 to 4,663 s each on 32 vCPUs (AMD EPYC).", "a PBEsol single point in VASP, on the coarse mesh, 5 runs (107 to 109 atoms): 1,000 to 1,679 s each on 16 vCPUs (AMD EPYC, Intel Xeon).", "a RPBE single point in VASP, on the coarse mesh, 5 runs (107 to 109 atoms): 1,387 to 2,104 s each on 16 vCPUs (AMD EPYC, Intel Xeon).", "a search for forms and paths with the learned potential PET-OMat-S 1.0, which only proposes structures (109 atoms): 166 s on 8 vCPUs (Intel Xeon).", "a search for forms and paths with the learned potential PET-MAD-S 1.6, which only proposes structures (109 atoms): 269 s on 8 vCPUs (Intel Xeon).", "the choice of the next runs, with any further paths from the learned potential PET-OMat-S 1.0, 3 runs: 2 to 3 s each on 4 vCPUs (AMD EPYC).", "a r²SCAN single point in VASP, to screen a proposed structure, 9 runs (107 to 109 atoms): 1,750 to 7,002 s each on 16 vCPUs (AMD EPYC, Intel Xeon).", "a r²SCAN relaxation in VASP, with the guest's force constants, 3 runs (108 to 109 atoms): 3,937 to 12,692 s each on 32 vCPUs (AMD EPYC, Intel Xeon).", "a r²SCAN search for a saddle in VASP, with the guest's force constants and a descent to its ends (109 atoms): 8,044 s on 32 vCPUs (AMD EPYC).", "PBEsol single points in VASP, with and without spin, 3 runs (108 to 109 atoms): 3,303 to 4,816 s each on 16 vCPUs (AMD EPYC, Intel Xeon).", "a search for single sites' forms with the learned potential PET-MAD-S 1.6, which only proposes structures (107 atoms): 177 s on 4 vCPUs (AMD EPYC).", "a search for single sites' forms with the learned potential PET-OMat-S 1.0, which only proposes structures (107 atoms): 128 s on 4 vCPUs (AMD EPYC).", "a r²SCAN relaxation in VASP (107 atoms): 2,723 s on 32 vCPUs (AMD EPYC).", "a search for the guest's forms at a vacancy with the learned potential PET-OMat-S 1.0, which only proposes structures (108 atoms): 107 s on 8 vCPUs (Intel Xeon).", "a search for the guest's forms at a vacancy with the learned potential PET-MAD-S 1.6, which only proposes structures (108 atoms): 142 s on 8 vCPUs (Intel Xeon)."]}